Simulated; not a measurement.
{"formula": "Ba3InP3", "space_group": "Cmce", "property": "effective masses", "method": {"name": "r²SCAN+rVV10 without spin–orbit coupling or phonons, as the bare bands' conductivity masses, averaged over each edge's carriers at 300 K", "program": "The DFT code and BoltzTraP2 26.3.1", "known_error": "In our tests against HSE06 with spin–orbit coupling, r²SCAN's mean masses were 8% off for the electrons of 12 semiconductors and 13% off for the holes of nine, which were mostly too light."}, "notes": ["A carrier's mass is the harmonic mean over directions.", "The distance to the next band is the least at one k-point, among the states within 0.1 eV of the edge.", "Coordinates of k are in the reciprocal axes of the conventional cell."], "caution": "The crystal's structure or ground state is in some doubt; see the notes after the results.", "structure": {"cell": {"a": 19.836, "b": 6.886, "c": 13.158}, "sites": [["Ba", "8f", 0, 0.1681, 0.152], ["Ba", "16g", 0.1771, 0.1801, 0.8686], ["In", "8d", 0.4136, 0, 0], ["P", "8f", 0, 0.2128, 0.3998], ["P", "16g", 0.1593, 0.2054, 0.6215]], "relaxed_in": "r²SCAN+rVV10", "starting_structure": "a guess, made by putting other elements into another crystal's structure, and relaxing or resizing it with learned potentials"}, "values": {"electron_mass_mₑ": 0.65, "electron_masses_by_direction_mₑ": {"along c": 0.45, "along b": 0.79, "along a": 0.85}, "electron_density_of_states_mass_mₑ": 0.65, "effective_density_of_conduction_states_at_300_K_per_cm3": 1.3e+19, "conduction_bottom_at": "Γ", "distance_to_the_next_conduction_band_eV": 0.43, "hole_mass_mₑ": 1.1, "hole_masses_by_direction_mₑ": {"along c": 0.64, "along b": 0.99, "along a": 4.6}, "hole_density_of_states_mass_mₑ": 2.4, "effective_density_of_valence_states_at_300_K_per_cm3": 9.2e+19, "valence_top_at": "zone-boundary point k = (1, 0, 0)", "distance_to_the_next_valence_band_eV": 0.0}, "ground_state": {"method": "r²SCAN+rVV10", "program": "dft", "energy_above_hull_meV_per_atom": 27, "magnetic_order": "none"}, "notes_on_the_results": {"notes": ["The valence band comes within 0.02 eV of its top at Γ too.", "The remaining notes are on the crystal's structure and ground state.", "The crystal lies 27 meV per atom above another structure of this formula, one built by analogy with a form of Ba₃InAs₃, in space group Pnma.", "At its size, the gap in r²SCAN+rVV10 is typically 20 to 40% too narrow, by our tests, and can be under half the real one."]}, "run_times": {"this_property": ["r²SCAN+rVV10 single point with band energies, 6 runs (28 atoms, 45 k-points): from 35 s (bands at 18 k-points) to 3.4 min (bands at 320 k-points) on 16 vCPUs, summing to 8.4 min.", "BoltzTraP2, band interpolation and Boltzmann transport (28 atoms, 12 bands, 457 irreducible k-points): 12 s on 4 vCPUs (AMD EPYC).", "Together these used 2.2 vCPU-hours."]}}